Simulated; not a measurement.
{"formula": "La3(BO3)S3", "space_group": "P-1", "property": "dielectric response", "method": {"name": "r²SCAN perturbation theory, at 0 K", "program": "dft", "known_error": "In our tests against measurements, in r²SCAN, electronic permittivities of main-group and closed-shell compounds were typically 4% too high (65 crystals), and static ones under 20 were 4% off (85, mostly measured at room temperature)."}, "notes": ["The indices and the reflectance, at normal incidence, hold well below the gap and above the vibrations, and the polarisability is by Clausius and Mossotti's relation. A single permittivity is a mean over directions, and the single index and the reflectance follow from the mean electronic permittivity. The principal indices are listed lowest first, and the birefringence is their spread.", "Tensors have x along a and y in the plane of a and b, and a Born tensor is that of the atom at its site's listed position, with a row for each direction of the field. An element's sites are numbered in the structure's order.", "The listed frequencies are harmonic, at Γ and transverse, with each degenerate set given once. Stability away from Γ wasn't calculated.", "The remaining notes are on the crystal's structure and ground state.", "The gap in r²SCAN is typically 20 to 30% too narrow, by our tests."], "caution": "Some of these results are doubtful; see the notes after them.", "structure": {"cell": {"a": 4.195, "b": 7.921, "c": 11.562, "alpha": 90.95, "beta": 91.5, "gamma": 90.68}, "sites": [["La", "2i", 0.2257, 0.2451, 0.0062], ["La", "2i", 0.2286, 0.6304, 0.6747], ["La", "2i", 0.268, 0.1387, 0.6471], ["B", "2i", 0.3913, 0.5578, 0.1508], ["O", "2i", 0.2653, 0.6209, 0.0496], ["O", "2i", 0.2832, 0.4056, 0.1918], ["O", "2i", 0.3349, 0.3671, 0.8019], ["S", "2i", 0.2323, 0.6289, 0.4161], ["S", "2i", 0.254, 0.9378, 0.8621], ["S", "2i", 0.2528, 0.1154, 0.3939]], "relaxed_in": "r²SCAN", "starting_structure": "a guess, made by putting other elements into another crystal's structure, and relaxing or resizing it with learned potentials"}, "values": {"static_permittivity": 16.2, "electronic_permittivity": 5.25, "ionic_permittivity": 10.9, "refractive_index": 2.29, "principal_refractive_indices": [2.255, 2.297, 2.323], "birefringence": 0.068, "reflectance_below_the_gap": 0.154, "electronic_polarisability_Å3_per_formula_unit": 26.9, "static_permittivity_tensor": [[16.1, -0.3, -0.3], [-0.3, 17.4, 1.0], [-0.3, 1.0, 15.0]], "electronic_permittivity_tensor": [[5.28, 0.07, 0.06], [0.07, 5.36, -0.04], [0.06, -0.04, 5.12]], "born_charges_e": [{"site": "La1", "mean": 4.24, "tensor": [[4.27, 0.01, -0.06], [0, 4.04, 0.03], [-0.1, -0.05, 4.4]]}, {"site": "La2", "mean": 4.14, "tensor": [[4.25, -0.11, 0.26], [0.03, 4.39, -0.04], [0.29, 0.01, 3.79]]}, {"site": "La3", "mean": 3.95, "tensor": [[4.01, 0.13, 0.03], [0.01, 4.16, -0.14], [0.02, -0.2, 3.7]]}, {"site": "B", "mean": 2.31, "tensor": [[1.75, 0.63, 0.7], [0.78, 2.54, -0.91], [0.95, -0.64, 2.64]]}, {"site": "O1", "mean": -2.38, "tensor": [[-2.55, 0.22, -0.46], [0.22, -2.17, 0.83], [-0.6, 0.83, -2.42]]}, {"site": "O2", "mean": -2.37, "tensor": [[-1.88, -0.34, -0.07], [-0.46, -2.65, -0.01], [-0.08, 0.06, -2.59]]}, {"site": "O3", "mean": -2.29, "tensor": [[-1.84, -0.45, -0.34], [-0.51, -2.32, 0.17], [-0.5, -0.01, -2.72]]}, {"site": "S1", "mean": -2.53, "tensor": [[-2.95, -0.12, -0.1], [-0.17, -2.84, 0.1], [-0.06, 0, -1.8]]}, {"site": "S2", "mean": -2.5, "tensor": [[-1.97, -0.06, 0.07], [0, -2.42, 0], [0.12, -0.03, -3.12]]}, {"site": "S3", "mean": -2.56, "tensor": [[-3.08, 0.08, -0.03], [0.11, -2.73, -0.02], [-0.04, 0.04, -1.89]]}], "infrared_active_frequencies_cm-1": [63, 73, 83, 97, 113, 141, 161, 166, 179, 185, 189, 191, 207, 222, 228, 241, 245, 280, 294, 312, 331, 588, 592, 722, 917, 1216, 1274], "permittivity_that_each_adds": [0.08, 0.12, 0.33, 0.07, 0.67, 0.16, 1.12, 0.71, 2.21, 0.27, 0.58, 1.02, 2.2, 0.27, 0.08, 0.28, 0.13, 0.08, 0.05, 0.16, 0.03, 0.02, 0.02, 0.05, 0.0, 0.09, 0.1], "other_optical_frequencies_cm-1": [67, 70, 81, 85, 90, 111, 122, 134, 166, 168, 185, 191, 199, 210, 214, 221, 230, 237, 238, 249, 276, 290, 323, 353, 587, 600, 729, 918, 1223, 1271], "highest_polar_longitudinal_frequency_cm-1": 1312}, "ground_state": {"method": "r²SCAN", "program": "dft", "energy_above_hull_meV_per_atom": 0, "magnetic_order": "none"}, "notes_on_the_results": {"notes": ["The k-mesh may be coarse for the vibrations. It wasn't refined further, since a small error in their forces would change the static permittivity by under 4%.", "Of the 10.9 that the ions add to the mean permittivity, 2.21 comes from the vibration at 179 cm⁻¹ (kinetic energy 52% S, 28% La and 17% O), 2.20 from that at 207 cm⁻¹ (44% S, 28% O and 25% La) and 1.12 from that at 161 cm⁻¹ (65% S and 29% La). The lowest vibration that adds 0.1 or more is at 73 cm⁻¹ (81% La and 12% S), and adds 0.12. The polar vibrations' mean frequency, weighted by what each adds and taken over inverse squares, is 165 cm⁻¹. That leaves out those under 73 cm⁻¹, which together add only 0.08.", "The lowest optical vibration's kinetic energy is 80% La and 12% S, and the highest one's 75% B and 25% O.", "The structure's symmetry forbids piezoelectricity."]}, "run_times": {"this_property": ["r²SCAN DFPT Γ-point phonons, permittivity and Born charges with their ground state (20 atoms, 40 k-points, further k-points of its own for the field's response): 2.9 min on 16 vCPUs (Intel Xeon)."]}}